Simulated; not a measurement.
{"formula": "Ba4GaNbO8", "space_group": "P2_1/c", "property": "Bader charges", "method": {"name": "r²SCAN, with Bader's analysis of the density", "program": "our DFT code", "known_error": "In our tests on over 100 crystals, our DFT code's and VASP's mean charges of an element differed by 0.01 e in the median, and by about 0.3 e at most, in perchlorates, where our DFT code's match a calculation with all the electrons."}, "notes": ["Sites are numbered by element in the order of the structure's list, and are given only where an element's atoms differ by 0.05 e or more.", "A Bader charge is not an oxidation state: in a salt it's usually smaller, and in an alloy it also counts how the atoms share the space.", "Our own script averages the atoms' charges, and gives any maximum of the density on a bond between two like atoms of a non-metal or metalloid to those atoms.", "The remaining notes are on the crystal's structure and ground state.", "In a wide-gap oxide of Ti, V, Nb, Ta, Mo or W, the gap in r²SCAN is typically 0 to 15% below the measured edge of absorption, by our tests."], "structure": {"cell": {"a": 7.526, "b": 6.031, "c": 20.921, "beta": 98.12}, "sites": [["Ba", "4e", 0.0137, 0.2445, 0.3623], ["Ba", "4e", 0.2032, 0.2264, 0.0474], ["Ba", "4e", 0.3518, 0.7243, 0.288], ["Ba", "4e", 0.4662, 0.7385, 0.0972], ["Ga", "4e", 0.2351, 0.7204, 0.9403], ["Nb", "4e", 0.1559, 0.2379, 0.2117], ["O", "4e", 0.0002, 0.5023, 0.2486], ["O", "4e", 0.0502, 0.7303, 0.3688], ["O", "4e", 0.1547, 0.6964, 0.5168], ["O", "4e", 0.2627, 0.0827, 0.4452], ["O", "4e", 0.2763, 0.0304, 0.6699], ["O", "4e", 0.2843, 0.0078, 0.1766], ["O", "4e", 0.3118, 0.2421, 0.7918], ["O", "4e", 0.4375, 0.6522, 0.4174]], "relaxed_in": "r²SCAN", "starting_structure": "a guess, made by putting other elements into another crystal's structure, and relaxing or resizing it with learned potentials"}, "values": {"mean_charges_e": {"Ba": 1.57, "Ga": 1.83, "Nb": 2.79, "O": -1.36}, "charges_of_unlike_sites_e": {"O1": -1.37, "O2": -1.39, "O3": -1.41, "O4": -1.41, "O5": -1.33, "O6": -1.29, "O7": -1.3, "O8": -1.4}, "mean_basin_volumes_Å3": {"Ba": 23.7, "Ga": 9.2, "Nb": 9.0, "O": 15.2}}, "ground_state": {"method": "r²SCAN", "program": "our DFT code", "energy_above_hull_meV_per_atom": 0, "magnetic_order": "none"}, "run_times": {"this_property": ["Our DFT code, r²SCAN single point with Bader charges (56 atoms, 50 k-points): 56 s on 16 vCPUs (AMD EPYC)."]}}